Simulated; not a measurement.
{"formula": "Cs2LiCmI6", "space_group": "Fm-3m", "property": "Bader charges", "method": {"name": "r²SCAN+rVV10, with Bader's analysis of the density", "program": "our DFT code", "known_error": "In our tests on over 100 crystals, our DFT code's and VASP's mean charges of an element differed by 0.01 e in the median, and by about 0.3 e at most, in perchlorates, where our DFT code's match a calculation with all the electrons."}, "notes": ["A Bader charge is not an oxidation state: in a salt it's usually smaller, and in an alloy it also counts how the atoms share the space.", "Our own script averages the atoms' charges, and gives any maximum of the density on a bond between two like atoms of a non-metal or metalloid to those atoms.", "The values leave out spin–orbit coupling.", "The remaining notes are on the crystal's structure and ground state.", "Nearly all the compounds of Cm from which the hull is built are copies of like elements' compounds, so a missing competing phase is likelier than usual.", "The gap of a halide in r²SCAN+rVV10 is typically 25 to 35% too narrow, by our tests.", "With spin–orbit coupling a gap in r²SCAN+rVV10 is usually too narrow, so it needn't be nearer the real one than the gap without.", "r²SCAN+rVV10 can choose the wrong magnetic order, or give one to a crystal that really has none."], "caution": "The crystal's structure or ground state is in some doubt; see the notes after the results.", "values": {"mean_charges_e": {"Cs": 0.86, "Li": 0.91, "Cm": 1.78, "I": -0.73}, "mean_basin_volumes_Å3": {"Cs": 43.0, "Li": 4.1, "Cm": 20.9, "I": 52.4}}, "structure": {"cell": {"a": 11.948}, "sites": [["Cs", "8c", 0.25, 0.25, 0.25], ["Li", "4a", 0, 0, 0], ["Cm", "4b", 0.5, 0.5, 0.5], ["I", "24e", 0.2452, 0, 0]], "relaxed_in": "r²SCAN+rVV10", "starting_structure": "a guess, made by putting other elements into another crystal's structure, with its cell estimated from like compounds, by learned potentials and a fit to DFT's volumes"}, "ground_state": {"method": "r²SCAN+rVV10", "program": "our DFT code", "energy_above_hull_meV_per_atom": 3, "magnetic_order": "ferromagnetic", "kind_of_order_is_decided_in_this_method": false}, "notes_on_the_results": {"notes": ["The remaining notes are on the crystal's structure and ground state.", "The magnetic order is undecided, since the lowest states are too close to rank with confidence. The spins lie 8.4 Å or more apart and hardly couple, so they would be paramagnetic at all but the lowest temperatures."]}, "run_times": {"this_property": ["Our DFT code, r²SCAN+rVV10 single point with Bader charges (10 atoms, 128 k-points, spin-polarised): 75 s on 4 vCPUs (Intel Xeon)."]}}